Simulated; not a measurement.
{"film": "amorphous In–Ga–Zn oxide (In:Ga:Zn = 2:1:1)", "defect": "one H in an oxygen vacancy", "series": "Single H atoms in oxygen vacancies in amorphous In–Ga–Zn oxide (In:Ga:Zn = 2:1:1), from site to site", "method": "Plane-wave PAW DFT in our DFT code, at the one k-point (¼, ¼, ¼) and at the film's own fixed lattice. r²SCAN found the structures, with the middle of a smooth cutoff at 330 eV in the searches and then at 540 eV. HSE06, DD-PBE0 and HISS are single points at those structures, at 510 eV. DD-PBE0 has 1/ε∞ = 0.267 of exact exchange, by the film's calculated ε∞, and HISS is a double range-separated hybrid. An even number of electrons was relaxed without spin, and then tested for a lower magnetic state in r²SCAN, but in the hybrids only at saddles with a narrow gap. \"HSE06, relaxed\" is no single point, but has each structure converged again in HSE06. At each charge DFT relaxed starting structures about the site, and for a full shell that stayed there a learned potential proposed more. The lowest form at the site was taken, which needn't be the lowest in the cell. Where hops were searched, it then settled, step by step, into any lower minimum that it reaches with its electrons kept, either over less than 0.2 eV or, if that minimum is no hop away, by a way no higher than its lowest hop. Values are for the settled form unless they say otherwise. Only forms with the H on metal were searched, and a hydroxyl beside trapped electrons may lie lower. Further electrons count as the defect's if a metal within 4.2 Å of the H has a good share of them, so their trap may be a new bond beside it. Some starts at −1 moved metals or an O by 1 to 3 Å to make room for one, and how fast such a form arises is unknown. The learned potential followed up only the first round of those starts, and only where that gave a new or lower form. A hop moves an O or H by over 1.5 Å to another site, or changes what an H is bonded to. It keeps any trapped electrons at every minimum and saddle on its way, and in r²SCAN has a barrier back of at least 0.15 eV. Its barrier is r²SCAN's highest saddle over the start, with no zero-point energy or correction for images. Where it has several, those within 0.1 eV of that one were tested too, and some lower ones, as where its prefactor is large. Its rate adds the waiting time over any of them that lengthens the wait by a quarter or more in some method. An untested one may still be the slowest. A rate is along that one way, and counts no time in any minimum but the start. A hop's end may fall further. A single hop may be undone, so these aren't the activation energies of diffusion. Climbing-image nudged elastic bands (NEBs) ran towards the likeliest neighbouring minima. A saddle was sought at each hump, and any that converged was relaxed down both sides, until saddles, or NEBs with no hump, joined the two ends, or a few rounds had run. The lowest hops found are given, with each sort of end in turn. Rates are from harmonic transition-state theory with quantum modes and no thermal expansion, times Skodje and Truhlar's tunnelling factor for a parabolic barrier. A prefactor is one saddle's rate divided by exp(−barrier/kT), so it includes the zero-point energy, which the barrier leaves out. Every method's rate has r²SCAN's prefactor, in which any other mode within 15 cm⁻¹ of zero counts as 15. The modes are the whole cell's, at the lower cutoff. Structures and charges are r²SCAN's. In, Ga and Zn count as bonded to O within 2.65, 2.35 and 2.5 Å, and to H within 2.45, 2.2 and 2.25. A bond to O is broken or made if it passes that by 0.15 Å on both sides. Coordinates are in Å from the O, the vacant site, the H or the middle of two H.", "film's_making": "The film is modelled by 8 cubic, periodic and stoichiometric cells of 171 atoms, with no surface and no hydrogen of their own. A learned potential cooled each from a melt, at 10 K/ps from 1,900 to 700 K, at no pressure. r²SCAN relaxed the cells to zero pressure, though a cube keeps a shear stress of about 1 GPa, and aged them: it put a vacancy (neutral, and +2) or a proton at each O, or a hydride beside each metal atom, relaxed, undid that and relaxed again, and kept any form that was over 0.04 eV lower with no O–O or metal–metal bond. A wider search can still find lower ones. A sputtered or ALD film isn't made so, and its structure may differ.", "known_errors": "At 34 sites r²SCAN's search was repeated with twice the effort and another seed. Of their 50 lowest barriers, 37 stayed within 0.05 eV. The rest moved by a median of 24%, and three several-fold, mostly as the defect began in another form. At the full cutoff and with opposite finite differences, 12 hops' r²SCAN prefactors moved by 0.08 of a decade (root mean square; 20%), but the harmonic approximation itself wasn't tested. Converged again in cells eight times as large, in r²SCAN at the lower cutoff, 61 barriers moved by 0.10 eV (root mean square; 12% of their mean), and most where the defect rearranges the film widely. Nine more had saddles whose filled level lay over r²SCAN's conduction edge or within 0.3 eV of it, and at least four of those ionised. Even with their electrons kept at the defect, the nine fell by 25% on average (17% in HSE06 at those structures), and two by over 75%. At the same structures, 31 r²SCAN barriers differed in VASP by 0.05 eV (root mean square; 6%). Against the RPA at the same structures, 36 barriers of defects with H were on average 12% lower in r²SCAN, and 7 to 8% in HSE06 and DD-PBE0, while HISS's scattered by 12%. For 24 of bare vacancies, the root mean square difference was 5% in HSE06 and DD-PBE0, 10% in r²SCAN and 14% in HISS.", "lab_check": "We found no measured barrier or rate that is known to be this defect's, so these values are unchecked. Models of films' anneals and transistors' drift that were built on like calculations have missed their tests against measurements.", "cell": {"atoms": "In36 Ga18 Zn18 O99", "side_Å": 13.0, "film's_density_g/cm³": 6.1}, "site": "cell 3, site 115 (In3Zn), an O that was chosen at random, apart from its cell's others", "charges": [{"charge": "+1", "start": {"vacant_O_site_in_the_perfect_film": {"its_metals_(and_how_many_O_each_has)": "Zn at 1.97 Å (4 O), In at 2.16 Å (5 O), In at 2.18 Å (6 O), In at 2.26 Å (6 O)", "Bader_charge_e": -1.31, "electron's_potential_energy_over_the_mean_at_O_eV": 0.05}, "hydrogen_is": "H on metal", "hydrogen": [{"nearest_O_Å": 2.594, "its_metals": "Zn at 1.70 Å (3 O), In at 2.08 Å (5 O), In at 2.17 Å (4 O)", "Bader_charge_e": -0.51}]}, "search": "36 relaxations at neighbouring places, 22 NEBs and 24 saddles", "ionising": "It can give electrons to the conduction band, as it becomes a hydroxyl. In r²SCAN the lowest such way found has its top 1.59 eV over the start. That is only an upper bound, and has no rate, since the band lies well over its true edge at this k-point.", "hops": [{"hop": "from H on metal to a hydroxyl", "saddles_on_the_way": 1, "H_moves_Å": [2.49], "film's_change": {"furthest_move": "O by 0.37 Å"}, "saddle": {"its_unstable_mode_moves_most": "H", "hydrogen": [{"nearest_O_Å": 1.432, "next_O_Å": 2.7, "between_those_O_Å": 3.59, "nearest_O's_metals": "In at 2.08 Å (5 O), In at 2.09 Å (5 O), In at 2.26 Å (6 O)", "its_metals": "Zn at 1.72 Å (3 O), In at 2.12 Å (5 O)", "Bader_charge_e": -0.05}], "atoms_within_3.5_Å_of_the_moving_H_xyz": "H 0.00 0.00 0.00; O 0.44 0.29 -1.33; Zn -0.86 0.30 1.46; In 1.63 -1.23 -0.56; O -2.61 0.39 0.56; In 0.71 2.36 -1.25; O -0.39 2.13 1.89; O 0.14 -2.40 -1.72; In 0.37 -2.03 2.37; In -0.59 -0.80 -3.01; O 1.16 -2.90 0.70; O -1.35 2.56 -1.55; Ga -3.25 -0.77 -0.77; O 2.03 2.76 0.27; O -1.18 -0.79 3.17", "imaginary_wavenumber_cm⁻¹": 1180}, "end": {"hydrogen_is": "a hydroxyl", "hydrogen": [{"nearest_O_Å": 0.984, "next_O_Å": 1.99, "between_those_O_Å": 2.97, "nearest_O's_metals": "In at 2.16 Å (5 O), In at 2.17 Å (5 O), In at 2.35 Å (6 O)", "Bader_charge_e": 0.59}], "trapped_electrons": {"of_the_highest_filled_level": "Zn with 3 O has 15% (and gains 0.35 e), In with 4 O has 12% (and gains 0.44 e), In with 5 O has 10% (and gains 0.29 e)", "closest_of_those_metals": "Zn–In at 2.64 Å, against 2.97 in the perfect film"}}, "end_over_the_start_eV": {"r²SCAN": 0.21, "HSE06": 0.18, "DD-PBE0": 0.21, "HISS": 0.39, "HSE06, relaxed": 0.17}, "barrier_eV": {"r²SCAN": 1.35, "HSE06": 1.47, "DD-PBE0": 1.51, "HISS": 1.71, "HSE06, relaxed": 1.46}, "barrier's_range_across_methods": {"eV": 0.37, "percent_of_their_mean": 24}, "zero-point_change_eV": -0.07, "rates": {"100 °C": {"prefactor_THz": 380.0, "log10_of_the_rate_per_second": {"r²SCAN": -3.6, "HSE06": -5.3, "DD-PBE0": -5.8, "HISS": -8.6, "HSE06, relaxed": -5.2}, "range_in_decades": 5.0, "H's_rate_over_D's": 3.2}, "250 °C": {"prefactor_THz": 150.0, "log10_of_the_rate_per_second": {"r²SCAN": 1.2, "HSE06": 0.0, "DD-PBE0": -0.3, "HISS": -2.4, "HSE06, relaxed": 0.1}, "range_in_decades": 3.5, "H's_rate_over_D's": 2.0}, "400 °C": {"prefactor_THz": 100.0, "log10_of_the_rate_per_second": {"r²SCAN": 3.9, "HSE06": 3.0, "DD-PBE0": 2.7, "HISS": 1.2, "HSE06, relaxed": 3.0}, "range_in_decades": 2.7, "H's_rate_over_D's": 1.7}}}, {"hop": "from H on metal to a hydroxyl", "saddles_on_the_way": 1, "H_moves_Å": [2.65], "film's_change": {"furthest_move": "O by 0.76 Å", "move_over_0.5_Å": "1 O", "bonds_broken": "1 In–O and 1 Zn–O"}, "saddle": {"its_unstable_mode_moves_most": "H", "hydrogen": [{"nearest_O_Å": 1.497, "its_metals": "In at 2.08 Å (4 O), In at 2.40 Å (5 O)", "Bader_charge_e": -0.1}], "atoms_within_3.5_Å_of_the_moving_H_xyz": "H 0.00 0.00 0.00; O 1.20 0.61 0.66; In -1.17 -1.67 0.41; In 0.04 2.37 0.42; O 0.21 -1.79 1.90; In 0.00 -0.91 -2.46; Zn -2.59 0.65 -0.30; O 1.92 -0.89 -1.68; Zn 1.08 0.09 2.62; O -0.58 1.61 2.40; O -0.46 -2.67 -1.27; In 3.02 -0.05 -0.18; O -1.93 2.43 -0.38; O -2.85 -0.51 1.27", "imaginary_wavenumber_cm⁻¹": 1292}, "end": {"hydrogen_is": "a hydroxyl", "hydrogen": [{"nearest_O_Å": 0.999, "next_O_Å": 1.75, "between_those_O_Å": 2.7, "nearest_O's_metals": "Zn at 2.07 Å (4 O), In at 2.17 Å (5 O), In at 2.22 Å (5 O)", "Bader_charge_e": 0.61}], "trapped_electrons": {"of_the_highest_filled_level": "Zn with 3 O has 19% (and gains 0.48 e), In with 4 O has 10% (and gains 0.37 e), In with 5 O has 9% (and gains 0.27 e)", "closest_of_those_metals": "Zn–In at 2.64 Å, against 2.97 in the perfect film"}}, "end_over_the_start_eV": {"r²SCAN": 0.25, "HSE06": 0.22, "DD-PBE0": 0.25, "HISS": 0.42, "HSE06, relaxed": 0.21}, "barrier_eV": {"r²SCAN": 1.57, "HSE06": 1.57, "DD-PBE0": 1.6, "HISS": 1.8, "HSE06, relaxed": 1.58}, "barrier's_range_across_methods": {"eV": 0.23, "percent_of_their_mean": 14}, "zero-point_change_eV": -0.07, "rates": {"100 °C": {"prefactor_THz": 580.0, "log10_of_the_rate_per_second": {"r²SCAN": -6.5, "HSE06": -6.4, "DD-PBE0": -6.9, "HISS": -9.6, "HSE06, relaxed": -6.6}, "range_in_decades": 3.1, "H's_rate_over_D's": 4.1}, "250 °C": {"prefactor_THz": 190.0, "log10_of_the_rate_per_second": {"r²SCAN": -0.9, "HSE06": -0.8, "DD-PBE0": -1.2, "HISS": -3.1, "HSE06, relaxed": -1.0}, "range_in_decades": 2.2, "H's_rate_over_D's": 2.2}, "400 °C": {"prefactor_THz": 120.0, "log10_of_the_rate_per_second": {"r²SCAN": 2.3, "HSE06": 2.3, "DD-PBE0": 2.1, "HISS": 0.6, "HSE06, relaxed": 2.3}, "range_in_decades": 1.7, "H's_rate_over_D's": 1.8}}}, {"hop": "H moves among the metals", "saddles_on_the_way": 2, "H_moves_Å": [3.68], "film's_change": {"furthest_move": "O by 0.92 Å", "move_over_0.5_Å": "5 O and 4 Zn", "bonds_broken": "2 In–O and 3 Zn–O", "bonds_made": "2 In–O, 1 Ga–O and 3 Zn–O"}, "saddle": {"its_unstable_mode_moves_most": "H", "hydrogen": [{"nearest_O_Å": 2.284, "its_metals": "Zn at 1.72 Å (3 O), In at 2.43 Å (5 O)", "Bader_charge_e": -0.45}], "atoms_within_3.5_Å_of_the_moving_H_xyz": "H 0.00 0.00 0.00; Zn 0.41 0.86 1.43; O -0.77 -1.66 1.36; O 1.14 2.04 -0.06; In 2.14 0.46 -1.05; Zn 0.98 -2.30 0.64; In -2.03 -1.62 -0.16; O 1.03 -0.38 -2.54; O -1.36 2.00 1.43; O 2.24 -1.17 1.56; In -0.75 2.97 -0.47; O -1.37 -2.11 -2.00; O 1.14 -2.97 -1.14; Zn -2.73 0.61 2.02", "imaginary_wavenumber_cm⁻¹": 228}, "end": {"hydrogen_is": "H on metal", "hydrogen": [{"nearest_O_Å": 2.383, "its_metals": "Zn at 1.79 Å (3 O), In at 1.91 Å (5 O), Zn at 1.97 Å (4 O)", "Bader_charge_e": -0.44}]}, "end_over_the_start_eV": {"r²SCAN": 1.6, "HSE06": 1.49, "DD-PBE0": 1.49, "HISS": 1.44, "HSE06, relaxed": 1.5}, "barrier_eV": {"r²SCAN": 1.92, "HSE06": 1.85, "DD-PBE0": 1.85, "HISS": 1.88, "HSE06, relaxed": 1.83}, "barrier's_range_across_methods": {"eV": 0.08, "percent_of_their_mean": 5}, "zero-point_change_eV": 0.0, "rates": {"100 °C": {"prefactor_THz": 2.8, "log10_of_the_rate_per_second": {"r²SCAN": -13.5, "HSE06": -12.5, "DD-PBE0": -12.5, "HISS": -12.9, "HSE06, relaxed": -12.3}, "range_in_decades": 1.1, "H's_rate_over_D's": 1.5}, "250 °C": {"prefactor_THz": 2.6, "log10_of_the_rate_per_second": {"r²SCAN": -6.1, "HSE06": -5.4, "DD-PBE0": -5.4, "HISS": -5.7, "HSE06, relaxed": -5.2}, "range_in_decades": 0.8, "H's_rate_over_D's": 1.3}, "400 °C": {"prefactor_THz": 2.6, "log10_of_the_rate_per_second": {"r²SCAN": -1.9, "HSE06": -1.4, "DD-PBE0": -1.4, "HISS": -1.6, "HSE06, relaxed": -1.3}, "range_in_decades": 0.6, "H's_rate_over_D's": 1.3}}}]}], "note_on_the_runs": "A run of rough relaxations has up to four, with the time of all and the steps of the longest.", "run_times": ["rough r²SCAN relaxations of a search, in our DFT code, 9 runs (171 atoms): 413 to 698 s each on 8 vCPUs (AMD EPYC).", "rough r²SCAN bands, with their saddles and descents, in our DFT code, 22 runs (171 atoms): 171 to 1,770 s each on 8 vCPUs (AMD EPYC).", "r²SCAN saddle search and single point, in our DFT code, 4 runs (171 atoms): 360 to 458 s each on 8 vCPUs (AMD EPYC).", "single points in HSE06, DD-PBE0, HISS, with the search for lower states, in our DFT code, 6 runs (171 atoms): 40 to 68 s each on one H200.", "HSE06 saddle search and single point, in our DFT code, 3 runs (171 atoms): 30 to 44 s each on one H200.", "r²SCAN relaxation and single point, in our DFT code, 3 runs (171 atoms): 225 to 319 s each on 8 vCPUs (AMD EPYC).", "HSE06 relaxation and single point, in our DFT code, 3 runs (171 atoms): 21 to 31 s each on one H200.", "the whole cell's rough r²SCAN force constants, by finite differences, in our DFT code, 3 runs (171 atoms): 197 to 250 s each on one H200.", "the whole cell's rough r²SCAN force constants, by finite differences, in our DFT code (171 atoms): 227 s on one H100."]}